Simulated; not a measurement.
{"subject": "Diffusion of Al in place of Ta, with one Ta vacancy, along the Σ13 (31-40) twin boundary of TaN (WC type)", "series": ["Vacancies, alone or with a guest, diffusing along the Σ13 (31-40) twin boundary of TaN (WC type), in which the moving element changes", "Diffusion of Al in place of Ta, with one Ta vacancy, along grain boundaries of TaN (WC type), in which the boundary changes"], "method": "Plane-wave PAW r²SCAN, at a cutoff of 510 eV, with no spin–orbit coupling, zero-point energy, tunnelling or entropy. The periodic cell has 216 sites and one defect, 8.7 Å from its images. Its size is fixed, as are the atoms at its second boundary, 13.0 Å away. The perfect crystal's cell has 128 sites, and meshes that are about as dense. The perfect crystal's lowest form was also relaxed in r²SCAN in a cell of 432 sites. That changes its lowest energy by -0.21 eV in r²SCAN, and the segregation energies count from there. PBEsol and RPBE take r²SCAN's change. The perfect crystal's barriers are still the smaller cell's. A learned potential proposed the defect's forms and the hops between them, some of several atoms at once, within about 4.5 Å of the boundary. An optimiser of ours then relaxed on r²SCAN's forces the forms that might be lowest, and the forms and saddles of the lowest routes, aiming at 0.03 eV/Å, on 4 k-points and with a Gaussian smearing of 0.25 eV. Those runs had no spin. It passed by those of the host's hops that the potential, corrected by the case's DFT results, put about 0.3 eV or more under their route's top. For some lesser hop it found only a path that stays under the route's top, and no saddle. Hops in which atoms pass from site to site in a ring round the cell were left out. Each relaxed hop was traced from end to end, in steps that move no atom by more than about 1 Å, so a short one may have no points but its ends and its top. No frequencies were calculated. Each energy is a single point on 22 k-points, with a search for lower electronic states, extrapolated from a smearing of 0.15 eV. There the program solves a few k-points and interpolates to the rest, and the search's trials take a coarser mesh. The other methods are such single points on r²SCAN's deciding structures, on 22 k-points, scaled to their own volume of TaN: PBEsol (480 eV, lengths × 0.9954) and RPBE (480 eV, lengths × 1.0098). Lengths, charges and moments are r²SCAN's. A route is a chain of hops that carries Al on without end, at least partly along the named direction, and its migration barrier is its highest point over that defect's lowest form. A guest and its vacancy or extra atom travel together, within about half the cell's width, so routes on which they part are left out. Of the host's atoms only Ta was sent from site to site, so forms and routes with antisites weren't sought, though any that turned up count. They could raise or lower the barrier. Each migration barrier counts from the lowest state in its own cell, so where the boundary binds the mover it can have a higher one than the crystal and still carry more.", "known_errors": "In random cases without a gap, a second search, twice as hard and on another potential, changed the easiest direction's value by 0.03 eV on average (2% of the mean value), and by over 0.1 eV in 4 of 32, and the other direction's by 0.02 eV on average (1% of the mean value), and by over 0.1 eV in 3 of 32. In tests, mostly of metals' grain boundaries, a new search in a cell of about twice the area changed the easiest direction's value by 0.15 eV on average (8% of the mean value), and by over 0.1 eV in 7 of 12, and the other direction's by 0.13 eV on average (6% of the mean value), and by over 0.1 eV in 3 of 11. One ordered boundary or interface at 0 K isn't a real one, which is more disordered and has many routes. ", "lab_check": "Too few measurements could be compared to pass or fail our migration barriers in conducting compounds. The mean error of r²SCAN was 1.56 eV for 3 loosely measured activation energies of guests in films of TiN (205% of their size, with all of ours too high). Such measurements disagree widely, and a film may have open gaps between its grains.", "clean_boundary": {"method": "r²SCAN", "crystal": "WC type", "sigma": 13, "disorientation_deg": 27.8, "energy_J_m2": 2.089, "excess_volume_A": 0.3, "work_of_separation_J_m2": 4.46, "roomiest_hole_radius_A": 2.16, "roomiest_hole_radius_in_the_bulk_A": 1.84, "repeat_in_coincidence_cells": 1, "found_by": "A search of 6,827 trials on interatomic potentials, ranked by the learned PET-MAD, varied the grains' slide, the boundary's number of atoms and its repeat, at the crystal's composition. r²SCAN relaxed the lowest candidates, and this is the lowest of those that ended soundly, or the simplest that ties with it."}, "doubts": ["Some of these results are doubtful; see the notes after them."], "in_the_perfect_crystal": [{"defect": "Al in place of Ta, with one Ta vacancy", "searched": {"PET-MAD": {"starts": 41, "forms": 24, "paths": 173}, "r²SCAN": {"forms": 8, "paths": 3, "further_tops_looked_at": 4}}, "forms": [{"form": "A", "Al": {"neighbours_A": {"N": [1.85, 1.85, 1.85]}, "next_atom_beyond_those_A": 3.12, "Voronoi_volume_A3": 13.0, "from_the_nearest_Ta_site_A": 1.1, "Bader_charge_e": 2.37, "moment_muB": -0.0}, "emptiest_Ta_site_before_it_was_emptied": {"neighbours_A": {"N": [2.23, 2.23, 2.23, 2.23, 2.23, 2.23]}, "next_atom_beyond_those_A": 2.88, "Voronoi_volume_A3": 10.8}, "nearest_atom_to_that_site_now_A": 1.79, "Al_to_that_A": 1.79, "over_the_lowest_form_eV": {"r²SCAN": 0.0}}, {"form": "B", "Al": {"neighbours_A": {"N": [2.14, 2.14, 2.22, 2.22, 2.28, 2.28]}, "next_atom_beyond_those_A": 2.79, "Voronoi_volume_A3": 10.7, "from_the_nearest_Ta_site_A": 0.14, "Bader_charge_e": 2.4}, "emptiest_Ta_site_before_it_was_emptied": {"neighbours_A": {"N": [2.23, 2.23, 2.23, 2.23, 2.23, 2.23]}, "next_atom_beyond_those_A": 2.88, "Voronoi_volume_A3": 10.8}, "nearest_atom_to_that_site_now_A": 2.32, "Al_to_that_A": 3.03, "over_the_lowest_form_eV": {"r²SCAN": 0.05}}], "main_hops": [{"hop": 1, "between_forms": ["B", "B"], "atoms_that_move_A": [["Al", 3.13]], "Al_at_the_top": {"neighbours_A": {"N": [1.83, 1.83]}, "next_atom_beyond_those_A": 2.47, "Voronoi_volume_A3": 12.4, "Bader_charge_e": 2.26, "moment_muB": 0.07}, "top_over_its_two_ends_eV": {"r²SCAN": [1.14, 1.14]}, "top_over_the_lowest_form_eV": {"r²SCAN": 1.19}}, {"hop": 2, "between_forms": ["B", "B"], "atoms_that_move_A": [["Ta", 2.77]], "Ta_at_the_top": {"neighbours_A": {"N": [1.94, 1.94]}, "next_atom_beyond_those_A": 2.55, "Voronoi_volume_A3": 12.9, "Bader_charge_e": 1.95, "moment_muB": 0.21}, "top_over_its_two_ends_eV": {"r²SCAN": [3.34, 3.34]}, "top_over_the_lowest_form_eV": {"r²SCAN": 3.39}}], "lowest_route_in_any_direction": {"hops_in_a_repeat": 4, "repeat_A": 2.94, "highest_hop": 2, "migration_barrier_eV": {"r²SCAN": 3.39, "PBEsol": 3.39, "RPBE": 3.16}}}], "at_the_boundary": [{"defect": "Al in place of Ta, with one Ta vacancy", "searched": {"PET-MAD": {"starts": 210, "forms": 255, "paths": 890}, "r²SCAN": {"forms": 35, "paths": 19, "further_tops_looked_at": 25}}, "forms": [{"form": "A", "Al": {"height_A": 1.64, "neighbours_A": {"N": [1.91, 1.92]}, "next_atom_beyond_those_A": 2.68, "Voronoi_volume_A3": 16.9, "from_the_nearest_Ta_site_A": 1.46, "Bader_charge_e": 1.77, "moment_muB": 0.0}, "emptiest_Ta_site_before_it_was_emptied": {"height_A": 1.77, "neighbours_A": {"N": [2.24, 2.24, 2.26, 2.26, 2.48]}, "next_atom_beyond_those_A": 2.83, "Voronoi_volume_A3": 13.6}, "nearest_atom_to_that_site_now_A": 1.46, "Al_to_that_A": 1.46, "over_the_lowest_form_eV": {"r²SCAN": 0.0}}, {"form": "B", "Al": {"height_A": 1.19, "neighbours_A": {"N": [1.97, 2.22, 2.23]}, "next_atom_beyond_those_A": 2.68, "Voronoi_volume_A3": 14.2, "from_the_nearest_Ta_site_A": 0.6, "Bader_charge_e": 1.43, "moment_muB": 0.0}, "emptiest_Ta_site_before_it_was_emptied": {"height_A": 4.02, "neighbours_A": {"N": [2.21, 2.21, 2.24, 2.24, 2.26, 2.26]}, "next_atom_beyond_those_A": 2.86, "Voronoi_volume_A3": 10.8}, "nearest_atom_to_that_site_now_A": 2.31, "Al_to_that_A": 3.42, "over_the_lowest_form_eV": {"r²SCAN": 0.03}}, {"form": "C", "Al": {"height_A": 2.42, "neighbours_A": {"N": [1.95, 2.0, 2.01, 2.07, 2.07]}, "next_atom_beyond_those_A": 3.03, "Voronoi_volume_A3": 10.5, "from_the_nearest_Ta_site_A": 1.21, "Bader_charge_e": 2.52, "moment_muB": -0.0}, "emptiest_Ta_site_before_it_was_emptied": {"height_A": 2.58, "neighbours_A": {"N": [2.21, 2.21, 2.21, 2.25, 2.25]}, "next_atom_beyond_those_A": 2.83, "Voronoi_volume_A3": 11.7}, "nearest_atom_to_that_site_now_A": 2.08, "Al_to_that_A": 2.08, "over_the_lowest_form_eV": {"r²SCAN": 0.09}}, {"form": "D", "Al": {"height_A": 0.81, "neighbours_A": {"N": [1.99, 2.06, 2.06]}, "next_atom_beyond_those_A": 2.77, "Voronoi_volume_A3": 15.8, "from_the_nearest_Ta_site_A": 1.77, "Bader_charge_e": 1.68, "moment_muB": 0.0}, "emptiest_Ta_site_before_it_was_emptied": {"height_A": 1.77, "neighbours_A": {"N": [2.24, 2.24, 2.26, 2.26, 2.48]}, "next_atom_beyond_those_A": 2.83, "Voronoi_volume_A3": 13.6}, "nearest_atom_to_that_site_now_A": 1.77, "Al_to_that_A": 1.77, "over_the_lowest_form_eV": {"r²SCAN": 0.12}}, {"form": "E", "Al": {"height_A": 0.3, "neighbours_A": {"N": [1.88, 1.96, 2.01, 2.05, 2.07]}, "next_atom_beyond_those_A": 2.88, "Voronoi_volume_A3": 9.6, "from_the_nearest_Ta_site_A": 0.7, "Bader_charge_e": 2.52}, "emptiest_Ta_site_before_it_was_emptied": {"height_A": 2.58, "neighbours_A": {"N": [2.21, 2.21, 2.21, 2.25, 2.25]}, "next_atom_beyond_those_A": 2.83, "Voronoi_volume_A3": 11.7}, "nearest_atom_to_that_site_now_A": 2.21, "Al_to_that_A": 3.64, "over_the_lowest_form_eV": {"r²SCAN": 0.17}}, {"form": "F", "Al": {"height_A": 1.95, "neighbours_A": {"N": [2.04, 2.08, 2.19, 2.38]}, "next_atom_beyond_those_A": 2.73, "Voronoi_volume_A3": 13.3, "from_the_nearest_Ta_site_A": 0.21, "Bader_charge_e": 1.89}, "emptiest_Ta_site_before_it_was_emptied": {"height_A": 2.58, "neighbours_A": {"N": [2.21, 2.21, 2.21, 2.25, 2.25]}, "next_atom_beyond_those_A": 2.83, "Voronoi_volume_A3": 11.7}, "nearest_atom_to_that_site_now_A": 2.17, "Al_to_that_A": 3.96, "over_the_lowest_form_eV": {"r²SCAN": 0.8}}, {"form": "G", "Al": {"height_A": 1.34, "neighbours_A": {"N": [1.9, 2.12, 2.12, 2.19, 2.21, 2.26]}, "next_atom_beyond_those_A": 2.69, "Voronoi_volume_A3": 9.6, "from_the_nearest_Ta_site_A": 0.15, "Bader_charge_e": 2.45}, "emptiest_Ta_site_before_it_was_emptied": {"height_A": 2.58, "neighbours_A": {"N": [2.21, 2.21, 2.21, 2.25, 2.25]}, "next_atom_beyond_those_A": 2.83, "Voronoi_volume_A3": 11.7}, "nearest_atom_to_that_site_now_A": 2.24, "Al_to_that_A": 5.79, "over_the_lowest_form_eV": {"r²SCAN": 1.06}}, {"form": "H", "Al": {"height_A": 1.33, "neighbours_A": {"N": [1.9, 2.1, 2.11, 2.19, 2.21, 2.26]}, "next_atom_beyond_those_A": 2.69, "Voronoi_volume_A3": 9.6, "from_the_nearest_Ta_site_A": 0.13, "Bader_charge_e": 2.46, "moment_muB": 0.01}, "emptiest_Ta_site_before_it_was_emptied": {"height_A": 0.13, "neighbours_A": {"N": [2.13, 2.13, 2.15, 2.15]}, "next_atom_beyond_those_A": 2.83, "Voronoi_volume_A3": 13.2}, "nearest_atom_to_that_site_now_A": 2.14, "Al_to_that_A": 5.6, "over_the_lowest_form_eV": {"r²SCAN": 1.95}}, {"form": "I", "Al": {"height_A": 2.76, "neighbours_A": {"N": [1.95, 2.1, 2.13, 2.14, 2.25]}, "next_atom_beyond_those_A": 2.75, "Voronoi_volume_A3": 10.4, "from_the_nearest_Ta_site_A": 0.21, "Bader_charge_e": 2.41}, "emptiest_Ta_site_before_it_was_emptied": {"height_A": 0.4, "neighbours_A": {"N": [2.1, 2.1, 2.21, 2.21, 2.32, 2.32, 2.4]}, "next_atom_beyond_those_A": 2.83, "Voronoi_volume_A3": 10.0}, "nearest_atom_to_that_site_now_A": 2.08, "Al_to_that_A": 4.16, "over_the_lowest_form_eV": {"r²SCAN": 2.25}}], "main_hops": [{"hop": 1, "between_forms": ["D", "F"], "atoms_that_move_A": [["Ta", 2.72], ["Al", 1.79]], "Al_at_the_top": {"height_A": 0.72, "neighbours_A": {"N": [1.97, 2.01, 2.02]}, "next_atom_beyond_those_A": 2.84, "Voronoi_volume_A3": 14.5, "Bader_charge_e": 1.65}, "top_over_its_two_ends_eV": {"r²SCAN": [2.78, 2.09]}, "top_over_the_lowest_form_eV": {"r²SCAN": 2.9}}, {"hop": 2, "between_forms": ["E", "I"], "atoms_that_move_A": [["Al", 3.68]], "Al_at_the_top": {"height_A": 2.09, "neighbours_A": {"N": [1.77, 1.92]}, "next_atom_beyond_those_A": 2.44, "Voronoi_volume_A3": 12.3}, "top_over_its_two_ends_eV": {"r²SCAN": [4.15, 2.07]}, "top_over_the_lowest_form_eV": {"r²SCAN": 4.32}}, {"hop": 3, "between_forms": ["H", "one that isn't listed"], "atoms_that_move_A": [["Ta", 2.46]], "Ta_at_the_top": {"height_A": 0.15, "neighbours_A": {"N": [1.94, 1.95]}, "next_atom_beyond_those_A": 2.51, "Voronoi_volume_A3": 12.7, "Bader_charge_e": 2.1, "moment_muB": 0.12}, "top_over_the_lowest_form_eV": {"r²SCAN": 4.72}}, {"hop": 4, "between_forms": ["G", "H"], "atoms_that_move_A": [["Ta", 2.8]], "Ta_at_the_top": {"height_A": 1.75, "neighbours_A": {"N": [1.95, 2.21, 2.36, 2.39], "Ta": [2.54]}, "next_atom_beyond_those_A": 2.83, "Voronoi_volume_A3": 14.6, "Bader_charge_e": 1.4, "moment_muB": -0.03}, "top_over_its_two_ends_eV": {"r²SCAN": [3.75, 2.86]}, "top_over_the_lowest_form_eV": {"r²SCAN": 4.81}}, {"hop": 5, "between_forms": ["one that isn't listed", "one that isn't listed"], "atoms_that_move_A": [["Ta", 2.94]], "Ta_at_the_top": {"height_A": 3.59, "neighbours_A": {"N": [1.99, 1.99]}, "next_atom_beyond_those_A": 2.38, "Voronoi_volume_A3": 12.3, "Bader_charge_e": 1.94}, "top_over_the_lowest_form_eV": {"r²SCAN": 4.81}}], "lowest_route_along_[0001]": {"hops_in_a_repeat": 4, "repeat_A": {"[0001]": 2.88, "[5-720]": 0.0}, "highest_hop": 1, "migration_barrier_eV": {"r²SCAN": 2.9, "PBEsol": 2.74, "RPBE": 2.52}}, "lowest_route_along_[5-720]": {"hops_in_a_repeat": 25, "repeat_A": {"[0001]": 0.0, "[5-720]": 10.59}, "highest_hop": 5, "migration_barrier_eV": {"r²SCAN": 4.81, "PBEsol": 4.68, "RPBE": 4.64}}}], "result": {"in the perfect crystal": {"migration_barrier_eV": {"r²SCAN": 3.39, "PBEsol": 3.39, "RPBE": 3.16}}, "along [0001]": {"migration_barrier_eV": {"r²SCAN": 2.9, "PBEsol": 2.74, "RPBE": 2.52}}, "along [5-720]": {"migration_barrier_eV": {"r²SCAN": 4.81, "PBEsol": 4.68, "RPBE": 4.64}}, "segregation_energy_eV_negative_if_bound": {"r²SCAN": -2.01, "PBEsol": -1.7, "RPBE": -1.8}, "easiest_top_over_the_lowest_state_in_the_perfect_crystal_eV": {"r²SCAN": 0.89, "PBEsol": 1.04, "RPBE": 0.72}, "easiest_direction_less_the_perfect_crystal_eV": {"r²SCAN": -0.5, "PBEsol": -0.65, "RPBE": -0.64}, "agreement": "The methods agree on the sign. In r²SCAN, PBEsol and RPBE the migration barrier is lower along the boundary. They span 0.15 eV, or 23% of the largest.", "with_the_segregation_energy_counted": {"about": "That difference plus the segregation energy is the change in the activation energy of the flux that this defect carries, while it's dilute and in equilibrium with the perfect crystal. A strongly bound one soon fills its sites, and then gains less. Another defect may carry more.", "easiest_direction_less_the_perfect_crystal_eV": {"r²SCAN": -2.5, "PBEsol": -2.35, "RPBE": -2.44}, "agreement": "The methods agree on the sign. In r²SCAN, PBEsol and RPBE that flux has a lower activation energy along the boundary. They span 0.15 eV, or 6% of the largest."}, "log10_rates": {"about": "The common logarithm of (kT/h) exp(−E/kT), per second, with that migration barrier as E. The prefactor is assumed, and entropies and correlation are left out, so it may be off by a few powers of ten. It's for a defect that is already there.", "at_100_C": {"easiest direction": {"r²SCAN": -26.3, "PBEsol": -24.1, "RPBE": -21.1, "spread": 5.2}, "perfect crystal": {"r²SCAN": -32.9, "PBEsol": -32.9, "RPBE": -29.8, "spread": 3.1}}, "at_400_C": {"easiest direction": {"r²SCAN": -8.6, "PBEsol": -7.4, "RPBE": -5.7, "spread": 2.9}, "perfect crystal": {"r²SCAN": -12.2, "PBEsol": -12.2, "RPBE": -10.5, "spread": 1.7}}}}, "structures": {"of": "Al in place of Ta, with one Ta vacancy, at the boundary, relaxed in r²SCAN", "cell_A": [[8.6542, 0.0, 0.0], [0.0, 10.5877, 0.0], [0.0, 0.0, 25.9979]], "boundary_at_z_A": 13.0, "symbols": "N N N N N N N N N N N N N N N Ta Ta Ta Ta Ta Ta Ta Ta Ta Ta Ta Ta Ta Ta Ta Ta Ta Ta N N N N N N N N N N N N N N N N N N N N N N N N N N N N N N N N N N N N N N N N N N N N N N N N N N N N N N N N N N N N N N N N N N N N N N N N N N N N N N N N N N N N N N N N N N N N N Ta Ta Ta Ta Ta Ta Ta Ta Ta Ta Ta Ta Ta Ta Ta Ta Ta Ta Ta Ta Ta Ta Ta Ta Ta Ta Ta Ta Ta Ta Ta Ta Ta Ta Ta Ta Ta Ta Ta Ta Ta Ta Ta Ta Ta Ta Ta Ta Ta Ta Ta Ta Ta Ta Ta Ta Ta Ta Ta Ta Ta Ta Ta Ta Ta Ta Ta Ta Ta Ta Ta Ta Ta Ta Ta Ta Ta Ta Ta Ta Ta Ta Ta Ta Ta Ta Ta Ta Al", "lowest_form_A": [[0.72, 4.06, 0.29], [0.72, 6.65, 0.44], [0.72, 0.65, 1.41], [2.16, 7.12, 24.24], [0.72, 9.45, 25.33], [3.61, 4.06, 0.29], [3.61, 6.65, 0.44], [3.61, 0.65, 1.41], [5.05, 7.12, 24.24], [3.61, 9.45, 25.33], [6.49, 4.06, 0.29], [6.49, 6.65, 0.44], [6.49, 0.65, 1.41], [7.93, 7.12, 24.24], [6.49, 9.45, 25.33], [2.16, 8.17, 0.4], [2.16, 5.35, 1.26], [0.72, 2.62, 1.75], [0.72, 2.69, 24.22], [0.72, 5.56, 24.72], [2.16, 0.36, 25.87], [5.05, 8.17, 0.4], [5.05, 5.35, 1.26], [3.61, 2.62, 1.75], [3.61, 2.69, 24.22], [3.61, 5.56, 24.72], [5.05, 0.36, 25.87], [7.93, 8.17, 0.4], [7.93, 5.35, 1.26], [6.49, 2.62, 1.75], [6.49, 2.69, 24.22], [6.49, 5.56, 24.72], [7.93, 0.36, 25.87], [0.72, 8.63, 2.15], [0.72, 5.76, 2.94], [0.72, 3.0, 3.76], [0.72, 0.11, 4.28], [0.72, 7.84, 4.99], [0.72, 4.98, 5.72], [0.73, 2.12, 6.42], [0.73, 9.88, 7.08], [0.73, 7.02, 7.79], [0.73, 4.16, 8.53], [0.74, 1.34, 9.31], [0.62, 9.07, 9.82], [0.65, 6.24, 10.59], [0.73, 3.48, 11.23], [2.16, 1.15, 12.3], [2.17, 6.48, 13.4], [2.16, 3.95, 13.42], [2.16, 9.93, 14.4], [2.16, 1.96, 15.15], [2.16, 4.8, 15.96], [2.16, 7.58, 16.78], [2.16, 10.48, 17.28], [2.16, 2.74, 18.0], [2.16, 5.59, 18.73], [2.16, 8.46, 19.43], [2.16, 0.71, 20.11], [2.16, 3.55, 20.82], [2.16, 6.4, 21.54], [2.16, 9.24, 22.31], [2.16, 1.56, 22.9], [2.16, 4.3, 23.66], [3.61, 8.63, 2.16], [3.61, 5.76, 2.94], [3.61, 3.0, 3.76], [3.61, 0.11, 4.28], [3.61, 7.83, 4.99], [3.61, 4.99, 5.72], [3.61, 2.12, 6.43], [3.61, 9.87, 7.09], [3.61, 7.03, 7.81], [3.61, 4.18, 8.55], [3.61, 1.32, 9.34], [3.61, 9.08, 9.74], [3.61, 6.29, 10.62], [3.61, 3.52, 11.24], [5.05, 1.15, 12.3], [5.04, 6.48, 13.4], [5.06, 3.95, 13.42], [5.06, 9.93, 14.4], [5.05, 1.96, 15.15], [5.05, 4.8, 15.96], [5.05, 7.58, 16.78], [5.05, 10.48, 17.28], [5.05, 2.74, 18.0], [5.05, 5.59, 18.73], [5.05, 8.46, 19.43], [5.05, 0.71, 20.11], [5.05, 3.55, 20.82], [5.05, 6.4, 21.54], [5.05, 9.24, 22.31], [5.05, 1.56, 22.9], [5.05, 4.3, 23.66], [6.49, 8.63, 2.15], [6.49, 5.76, 2.94], [6.49, 3.0, 3.76], [6.49, 0.11, 4.28], [6.49, 7.84, 4.99], [6.49, 4.98, 5.72], [6.48, 2.12, 6.42], [6.49, 9.88, 7.08], [6.48, 7.02, 7.79], [6.49, 4.16, 8.53], [6.48, 1.34, 9.31], [6.59, 9.07, 9.82], [6.56, 6.24, 10.59], [6.48, 3.48, 11.23], [7.93, 1.15, 12.31], [7.93, 6.54, 13.26], [7.93, 3.93, 13.44], [7.93, 9.94, 14.41], [7.93, 1.95, 15.16], [7.93, 4.81, 15.95], [7.93, 7.59, 16.77], [7.93, 10.48, 17.28], [7.93, 2.74, 18.0], [7.93, 5.59, 18.73], [7.93, 8.46, 19.43], [7.93, 0.71, 20.11], [7.93, 3.55, 20.82], [7.93, 6.4, 21.54], [7.93, 9.24, 22.31], [7.93, 1.56, 22.9], [7.93, 4.3, 23.66], [2.16, 10.25, 2.63], [2.16, 7.42, 3.35], [2.16, 4.55, 4.08], [2.16, 1.75, 4.75], [2.16, 9.47, 5.46], [2.16, 6.61, 6.17], [2.17, 3.76, 6.91], [2.16, 0.92, 7.62], [2.15, 8.66, 8.26], [2.16, 5.83, 9.0], [2.17, 2.98, 9.78], [2.15, -0.07, 10.41], [2.15, 5.11, 11.74], [0.71, 10.24, 12.87], [0.72, 2.41, 13.37], [0.72, 5.22, 14.28], [2.17, 7.96, 14.77], [0.72, 0.33, 15.62], [0.72, 3.16, 16.36], [0.72, 6.03, 17.08], [0.72, 8.84, 17.75], [0.72, 1.11, 18.46], [0.72, 3.97, 19.18], [0.72, 6.82, 19.9], [0.72, 9.67, 20.61], [0.72, 1.94, 21.28], [0.72, 4.76, 21.98], [0.72, 7.61, 22.75], [0.72, 10.56, 23.42], [5.05, 10.25, 2.63], [5.05, 7.42, 3.35], [5.05, 4.55, 4.08], [5.05, 1.75, 4.75], [5.05, 9.47, 5.46], [5.05, 6.61, 6.17], [5.05, 3.76, 6.91], [5.05, 0.92, 7.62], [5.06, 8.66, 8.26], [5.06, 5.83, 9.0], [5.05, 2.98, 9.78], [5.06, -0.07, 10.41], [5.06, 5.11, 11.74], [3.61, 10.26, 12.88], [3.61, 2.43, 13.36], [3.61, 5.21, 14.3], [5.04, 7.96, 14.77], [3.61, 0.33, 15.63], [3.61, 3.15, 16.36], [3.61, 6.03, 17.08], [3.61, 8.84, 17.75], [3.61, 1.11, 18.46], [3.61, 3.97, 19.18], [3.61, 6.82, 19.9], [3.61, 9.67, 20.61], [3.61, 1.94, 21.28], [3.61, 4.76, 21.98], [3.61, 7.61, 22.75], [3.61, 10.56, 23.42], [7.93, 10.25, 2.63], [7.93, 7.42, 3.35], [7.93, 4.55, 4.07], [7.93, 1.75, 4.74], [7.93, 9.47, 5.45], [7.93, 6.61, 6.16], [7.93, 3.75, 6.9], [7.93, 0.92, 7.59], [7.93, 8.66, 8.24], [7.93, 5.8, 8.96], [7.93, 2.97, 9.75], [7.93, 0.02, 10.38], [7.93, 7.81, 11.08], [7.93, 5.02, 11.71], [6.5, 10.24, 12.87], [6.49, 2.41, 13.37], [6.5, 5.22, 14.28], [7.93, 7.96, 14.74], [6.49, 0.33, 15.62], [6.49, 3.16, 16.36], [6.49, 6.03, 17.08], [6.49, 8.84, 17.75], [6.49, 1.11, 18.46], [6.49, 3.97, 19.18], [6.49, 6.82, 19.9], [6.49, 9.67, 20.61], [6.49, 1.94, 21.28], [6.49, 4.76, 21.98], [6.49, 7.61, 22.75], [6.49, 10.56, 23.42], [3.61, 8.05, 11.36]], "top_of_the_easiest_route_A": [[0.72, 4.06, 0.29], [0.72, 6.65, 0.44], [0.72, 0.65, 1.41], [2.16, 7.12, 24.24], [0.72, 9.45, 25.33], [3.61, 4.06, 0.29], [3.61, 6.65, 0.44], [3.61, 0.65, 1.41], [5.05, 7.12, 24.24], [3.61, 9.45, 25.33], [6.49, 4.06, 0.29], [6.49, 6.65, 0.44], [6.49, 0.65, 1.41], [7.93, 7.12, 24.24], [6.49, 9.45, 25.33], [2.16, 8.17, 0.4], [2.16, 5.35, 1.26], [0.72, 2.62, 1.75], [0.72, 2.69, 24.22], [0.72, 5.56, 24.72], [2.16, 0.36, 25.87], [5.05, 8.17, 0.4], [5.05, 5.35, 1.26], [3.61, 2.62, 1.75], [3.61, 2.69, 24.22], [3.61, 5.56, 24.72], [5.05, 0.36, 25.87], [7.93, 8.17, 0.4], [7.93, 5.35, 1.26], [6.49, 2.62, 1.75], [6.49, 2.69, 24.22], [6.49, 5.56, 24.72], [7.93, 0.36, 25.87], [0.72, 8.63, 2.15], [0.72, 5.76, 2.93], [0.72, 2.99, 3.76], [0.72, 0.11, 4.27], [0.72, 7.83, 4.98], [0.72, 4.98, 5.71], [0.73, 2.12, 6.41], [0.72, 9.88, 7.08], [0.72, 7.01, 7.78], [0.73, 4.17, 8.52], [0.64, 1.39, 9.2], [0.48, 8.96, 9.79], [0.63, 6.21, 10.59], [0.73, 3.43, 11.23], [2.17, 1.1, 12.5], [2.22, 6.5, 13.35], [2.16, 3.93, 13.43], [2.16, 9.93, 14.49], [2.17, 1.96, 15.2], [2.17, 4.81, 15.96], [2.17, 7.59, 16.8], [2.17, 10.48, 17.32], [2.16, 2.75, 18.02], [2.17, 5.6, 18.74], [2.17, 8.46, 19.45], [2.17, 0.71, 20.13], [2.16, 3.56, 20.82], [2.16, 6.4, 21.54], [2.16, 9.24, 22.32], [2.16, 1.56, 22.91], [2.16, 4.3, 23.66], [3.6, 8.63, 2.15], [3.6, 5.76, 2.94], [3.6, 2.99, 3.76], [3.6, 0.11, 4.27], [3.6, 7.83, 4.98], [3.6, 4.98, 5.71], [3.6, 2.12, 6.42], [3.6, 9.89, 7.06], [3.6, 7.02, 7.8], [3.6, 4.18, 8.54], [3.7, 1.38, 9.22], [3.73, 9.07, 9.64], [3.62, 6.22, 10.67], [3.6, 3.44, 11.23], [5.03, 1.1, 12.33], [5.01, 6.5, 13.33], [5.05, 3.93, 13.44], [5.08, 9.94, 14.46], [5.05, 1.95, 15.18], [5.05, 4.81, 15.96], [5.05, 7.59, 16.8], [5.06, 10.48, 17.31], [5.06, 2.75, 18.01], [5.05, 5.6, 18.73], [5.05, 8.46, 19.45], [5.05, 0.71, 20.13], [5.05, 3.56, 20.82], [5.05, 6.4, 21.54], [5.05, 9.24, 22.32], [5.05, 1.56, 22.91], [5.05, 4.3, 23.66], [6.49, 8.63, 2.15], [6.49, 5.76, 2.93], [6.49, 2.99, 3.76], [6.49, 0.11, 4.26], [6.49, 7.83, 4.97], [6.48, 4.98, 5.7], [6.48, 2.12, 6.41], [6.49, 9.89, 7.05], [6.47, 7.01, 7.78], [6.48, 4.16, 8.52], [6.48, 1.32, 9.29], [6.55, 9.09, 9.78], [6.54, 6.19, 10.58], [6.49, 3.42, 11.25], [7.96, 1.13, 12.32], [7.92, 6.54, 13.26], [7.93, 3.94, 13.45], [7.93, 9.94, 14.44], [7.94, 1.96, 15.18], [7.94, 4.82, 15.94], [7.94, 7.59, 16.78], [7.94, 10.48, 17.31], [7.94, 2.75, 18.01], [7.94, 5.6, 18.73], [7.94, 8.46, 19.44], [7.94, 0.71, 20.13], [7.94, 3.56, 20.82], [7.94, 6.4, 21.54], [7.93, 9.24, 22.32], [7.93, 1.56, 22.91], [7.93, 4.3, 23.66], [2.16, 10.25, 2.63], [2.16, 7.42, 3.34], [2.16, 4.54, 4.07], [2.16, 1.75, 4.76], [2.16, 9.47, 5.44], [2.16, 6.6, 6.16], [2.16, 3.75, 6.91], [2.16, 0.91, 7.66], [2.15, 8.64, 8.19], [2.15, 5.85, 9.02], [2.16, 2.91, 9.76], [2.16, -1.24, 10.76], [2.14, 5.02, 11.71], [0.74, 10.27, 12.94], [0.73, 2.41, 13.41], [0.72, 5.24, 14.26], [2.17, 7.97, 14.81], [0.72, 0.34, 15.68], [0.72, 3.17, 16.37], [0.72, 6.04, 17.09], [0.72, 8.84, 17.77], [0.72, 1.12, 18.49], [0.72, 3.97, 19.18], [0.72, 6.82, 19.91], [0.72, 9.67, 20.62], [0.72, 1.94, 21.29], [0.72, 4.76, 21.99], [0.72, 7.61, 22.76], [0.72, 10.56, 23.42], [5.05, 10.25, 2.63], [5.05, 7.42, 3.34], [5.04, 4.54, 4.07], [5.04, 1.75, 4.74], [5.05, 9.47, 5.43], [5.04, 6.6, 6.16], [5.04, 3.76, 6.9], [5.05, 0.92, 7.59], [5.07, 8.65, 8.21], [5.04, 2.95, 9.73], [5.01, -0.1, 10.4], [5.04, 5.82, 9.02], [5.06, 5.0, 11.71], [3.62, 10.2, 12.95], [3.6, 2.38, 13.41], [3.61, 5.17, 14.3], [5.06, 7.98, 14.81], [3.62, 0.34, 15.68], [3.61, 3.15, 16.38], [3.61, 6.03, 17.1], [3.61, 8.84, 17.77], [3.61, 1.12, 18.49], [3.61, 3.97, 19.19], [3.61, 6.82, 19.91], [3.61, 9.67, 20.62], [3.61, 1.94, 21.29], [3.61, 4.76, 21.99], [3.61, 7.61, 22.76], [3.61, 10.56, 23.42], [7.93, 10.25, 2.63], [7.93, 7.42, 3.34], [7.93, 4.54, 4.07], [7.93, 1.75, 4.74], [7.93, 9.47, 5.43], [7.93, 6.6, 6.15], [7.93, 3.76, 6.88], [7.93, 0.93, 7.58], [7.9, 8.64, 8.21], [7.93, 5.79, 8.96], [7.93, 2.95, 9.72], [7.96, 0.02, 10.37], [7.83, 7.83, 11.11], [7.93, 5.0, 11.71], [6.51, 10.24, 12.89], [6.49, 2.41, 13.37], [6.49, 5.24, 14.26], [7.93, 7.96, 14.76], [6.5, 0.34, 15.65], [6.5, 3.16, 16.36], [6.5, 6.04, 17.09], [6.5, 8.84, 17.77], [6.5, 1.12, 18.48], [6.49, 3.97, 19.18], [6.49, 6.83, 19.91], [6.49, 9.67, 20.62], [6.49, 1.94, 21.28], [6.49, 4.76, 21.99], [6.49, 7.61, 22.76], [6.49, 10.56, 23.42], [3.63, 7.44, 12.28]]}, "notes_on_the_results": {"doubts": ["For Al in place of Ta, with one Ta vacancy, in the perfect crystal: the final single point at its lowest form is magnetic, which lowers it by 0.06 eV in r²SCAN, and it wasn't relaxed in that state.", "For Al in place of Ta, with one Ta vacancy, in the perfect crystal: the final single point at its highest point in any direction is magnetic, which lowers it by 0.09 eV in r²SCAN, and it wasn't relaxed in that state."]}, "run_times": ["search for forms and paths on the learned potential PET-MAD (215 atoms): 12,414 s on 16 vCPUs (AMD EPYC).", "r²SCAN relaxations of forms, paths and saddles in the DFT code, 22 runs (215 atoms): 24 to 278 s each on one H100.", "force constants on the learned potential PET-MAD, from which DFT's optimiser starts, 20 runs (215 atoms): 58 to 320 s each on 8 vCPUs (AMD EPYC, Intel Xeon).", "search for forms and paths on the learned potential PET-MAD, 14 runs (127 to 215 atoms): 2 to 1,861 s each on 8 vCPUs (AMD EPYC, Intel Xeon).", "r²SCAN single point, with a search for lower electronic states, in the DFT code, 21 runs (127 to 432 atoms): 59 to 420 s each on one H100.", "PBEsol stresses of the perfect crystal, for its lattice, in the DFT code (2 atoms): 7 s on 16 vCPUs (AMD EPYC).", "PBEsol single point, with a search for lower electronic states, in the DFT code, 8 runs (127 to 215 atoms): 27 to 45 s each on one H100.", "RPBE stresses of the perfect crystal, for its lattice, in the DFT code (2 atoms): 10 s on 16 vCPUs (AMD EPYC).", "RPBE single point, with a search for lower electronic states, in the DFT code, 8 runs (127 to 215 atoms): 35 to 104 s each on one H100.", "r²SCAN single point, with a search for lower electronic states, in the DFT code, in which at least one calculation stopped for want of memory: 155 s on 16 vCPUs (Intel Xeon).", "r²SCAN single point, with a search for lower electronic states, in the DFT code (216 atoms): 1,063 s on 32 vCPUs (AMD EPYC).", "PBEsol single point, with a search for lower electronic states, in the DFT code, 2 runs (128 to 216 atoms): 308 to 1,572 s each on 16 vCPUs (AMD EPYC).", "RPBE single point, with a search for lower electronic states, in the DFT code, 2 runs (128 to 216 atoms): 261 to 1,078 s each on 16 vCPUs (AMD EPYC, Intel Xeon).", "r²SCAN relaxations of forms, paths and saddles in the DFT code, 16 runs (127 atoms): 226 to 2,984 s each on 8 vCPUs (AMD EPYC, AMD EPYC 9755, Intel Xeon).", "r²SCAN single point, with a search for lower electronic states, in the DFT code (128 atoms): 491 s on 16 vCPUs (AMD EPYC).", "r²SCAN relaxation (127 atoms): 360 s on 8 vCPUs (Intel Xeon).", "r²SCAN relaxation (431 atoms): 41 s on one H100."]}